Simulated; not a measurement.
{"material": "P2₁/c ZrO₂(11-1) on Fm-3m RbCl(100)", "family": "junctions of semiconductors and insulators", "design": {"substrate": "RbCl", "film": "ZrO2", "fit": 1}, "method": "One abrupt interface between two stoichiometric slabs in vacuum, at 0 K, with the film strained to the substrate. Indices are on the axes of each space group's standard setting. Each crystal was relaxed beforehand in r²SCAN+rVV10 in VASP. The learned potential PET-MAD ranked its faces and endings, and with D3 chose the arrangement, and but for magnetic metals and some other magnets set the film's thinning and inner displacements and each slab's far face, which DFT holds as they are. r²SCAN+rVV10 in our DFT code (PAW, 480 eV, dipole correction) relaxed up to 6 Å on each side of the interface, and the same atoms of each slab alone, for up to three pairs of endings. The values are those of the pair with the highest work of separation less the cost of its two cuts, which is the potential's less what the bare slabs gain in DFT. Band edges are those of the unstrained bulk crystals in HSE06, plus any spin–orbit shift from r²SCAN in VASP, lined up by the atoms' potentials in each slab's middle, and followed to the interface along any field there.", "check_against_measurements": {"summary": "The valence offsets were compared with published measurements on 103 pairs, whatever face was measured, and the conduction offsets on 40, many of them derived from measured gaps. They were 0.91 and 0.93 eV off (root mean square). Half of the valence offsets were within 0.38 eV, but 19 missed by over 1 eV, and the worst by 3.9 eV. Sorted afterwards, those with a face that is said to be made neutral by a partly filled plane, or with a warning of a field, did no better than predicting no change, and those with a gap of over 6 eV were about 1.2 eV off. The work and the dipole are unchecked. About a fifth of the library was added after this comparison: most of its magnets, ordered alloys and semimetals, every crystal of over 24 atoms, and those with Pr, Nd or a noble gas.", "properties": {"valence offset": {"bar": "missed, with a mean error in a change of 0.92 eV, against a bar of 0.35 and 1.76 for predicting no change", "least_change_taken_as_resolved": "0.95 eV"}, "conduction offset": {"bar": "missed, with a mean error in a change of 0.70 eV, against a bar of 0.35 and 1.42 for predicting no change", "least_change_taken_as_resolved": "0.95 eV"}}}, "known_limit": "Our DFT code often warns that a k-mesh, which is shifted off Γ, lacks the crystal's symmetry. For 107 bulk crystals with that warning, the HSE06 gaps were within 0.1 eV of VASP's. Its effect on the slabs is untested.", "warnings": ["Nothing tests how far the two crystals would react in time, or whether this interface could be grown. Other faces, endings or oxygen contents can give very different values."], "substrate": {"formula": "RbCl", "space_group": "Fm-3m", "lattice_lengths_A": [6.553, 6.553, 6.553], "face": "(100)", "cells_in_the_ending": 1, "outer_planes_before_relaxing": "RbCl, RbCl at 3.3 Å", "on_the_relaxed_bare_face": "each element's outermost atom lies at a depth of 0.0 Å for Rb and 0.0 Å for Cl", "hse06_gap_eV": 6.29, "r2scan_rvv10_gap_without_spin_orbit_coupling_eV": 5.52, "spin_orbit_coupling_included": true, "bare_ionisation_energy_eV": 6.94, "bare_electron_affinity_eV": 0.65}, "film": {"formula": "ZrO2", "space_group": "P2_1/c", "lattice_lengths_A": [5.141, 5.22, 5.318], "face": "(11-1)", "cells_in_the_ending": 1, "outer_planes_before_relaxing": "O, O₂ at 0.5 Å, Zr₂O at 1.0 Å, Zr₂O at 1.4 Å", "on_the_relaxed_bare_face": "each element's outermost atom lies at a depth of 0.0 Å for O and 0.9 Å for Zr", "note": "The lattice lengths are the unstrained crystal's, and the bare levels the strained film's.", "hse06_gap_eV": 5.2, "r2scan_rvv10_gap_without_spin_orbit_coupling_eV": 4.13, "spin_orbit_coupling_included": true, "bare_ionisation_energy_eV": 7.94, "bare_electron_affinity_eV": 2.74}, "fit": "2 cells of ZrO₂(11-1) on 4 of RbCl(100), with [101] along [001], in 85.9 Å² and 192 atoms; the film is strained by +0.1% and −3.5% in the plane and +1.7% along its normal", "values": {"valence_offset_eV": 0.06, "conduction_offset_eV": -1.03, "work_of_separation_J_per_m2": 0.4, "shortest_distance_across_A": 2.71, "interface_dipole_eV": 1.06, "alignment": "between types I and II, as the two valence edges are nearly level"}, "standard_errors": {}, "definitions": {"valence_offset_eV": "The film's valence edge less the substrate's.", "conduction_offset_eV": "The film's conduction edge less the substrate's.", "work_of_separation_J_per_m2": "The energy to part the interface into two relaxed slabs, with the film still strained.", "shortest_distance_across_A": "The shortest distance between an atom of the substrate and one of the film.", "interface_dipole_eV": "How far joining raises the film's levels against the substrate's, from where a common vacuum level puts them."}, "search": ["the learned potential PET-MAD, with D3's dispersion, relaxed 32 placings, and has a work of separation of 0.42 J/m² for this one", "RbCl ends, before relaxing and in one cell of its face, in RbCl, RbCl at 3.3 Å", "ZrO₂ ends, before relaxing and in one cell of its face, in O, O₂ at 0.5 Å, Zr₂O at 1.0 Å, Zr₂O at 1.4 Å"], "other_endings": [], "bonding": "shortest distance across 2.71 Å (O–Rb, the film's atom first); contacts within 1.17 times their covalent radii and 0.7 Å of both atoms' shortest: O–Rb 7.0 per nm² at 2.71–3.32 Å, Zr–Cl 2.3 per nm² at 2.89–2.92 Å, Zr–Rb 1.2 per nm² at 3.68 Å", "structure": {"cell_A": [[4.634, 4.634, 0.0], [-9.268, 9.268, 0.0], [0.0, 0.0, 50.4]], "symbols": "Rb Cl Rb Cl Rb Cl Rb Cl Rb Cl Rb Cl Rb Cl Rb Cl Rb Cl Rb Cl Rb Cl Rb Cl Rb Cl Rb Cl Rb Cl Rb Cl Rb Cl Rb Cl Rb Cl Rb Cl Rb Cl Rb Cl Rb Cl Rb Cl O O O Zr O Zr Zr O Zr O O O O O O Zr O Zr Zr O Zr O O O O O O Zr O Zr Zr O Zr O O O O O O Zr O Zr Zr O Zr O O O O O O Zr O Zr Zr O Zr O O O O O O Zr O Zr Zr O Zr O O O O O O Zr O Zr Zr O Zr O O O O O O Zr O Zr Zr O Zr O O O O O O Zr O Zr Zr O Zr O O O O O O Zr O Zr Zr O Zr O O O O O O Zr O Zr Zr O Zr O O O O O O Zr O Zr Zr O Zr O O O", "substrate_atoms": 48, "positions_from_the_learned_potential_A": [[-2.32, 6.95, 6.65], [-0.0, 9.27, 6.65], [-4.63, 4.64, 9.91], [-2.31, 6.96, 9.9], [-2.32, 6.95, 13.2], [-4.63, 4.63, 13.2], [-4.63, 4.63, 16.47], [-2.32, 6.95, 16.47], [-2.43, 6.86, 19.79], [-0.06, 9.12, 19.74], [-0.28, 8.84, 23.04], [-2.64, 6.37, 23.04], [-6.95, 6.95, 6.65], [-4.64, 9.27, 6.65], [-4.63, 9.28, 9.91], [-6.95, 6.96, 9.9], [-2.32, 11.58, 13.2], [-4.63, 9.27, 13.2], [-4.63, 9.27, 16.47], [-2.32, 11.58, 16.47], [-2.36, 11.46, 19.8], [-4.74, 9.2, 19.79], [-5.01, 9.18, 23.08], [-2.41, 11.23, 23.05], [2.31, 2.32, 6.65], [4.63, 4.64, 6.65], [-9.26, 9.28, 9.91], [2.32, 2.32, 9.9], [2.32, 2.32, 13.2], [0.0, 0.0, 13.2], [0.0, 0.0, 16.47], [2.32, 2.32, 16.47], [2.43, 2.46, 19.74], [-9.14, 9.38, 19.6], [-8.82, 9.59, 22.71], [2.63, 2.82, 22.94], [-2.32, 2.32, 6.65], [-0.0, 4.64, 6.65], [0.01, 4.64, 9.91], [-2.31, 2.32, 9.9], [2.32, 6.95, 13.2], [0.0, 4.63, 13.2], [0.0, 4.63, 16.47], [2.32, 6.95, 16.47], [-2.17, 2.43, 19.83], [0.11, 4.78, 19.76], [0.35, 5.08, 23.06], [-1.68, 2.55, 23.29], [2.44, 2.73, 43.75], [-0.23, 1.32, 43.32], [-3.92, 11.62, 43.23], [3.72, 3.93, 42.87], [2.04, 5.29, 42.92], [-4.05, 9.53, 42.57], [-6.85, 7.74, 42.28], [-6.12, 9.73, 42.45], [1.54, 1.77, 42.26], [0.14, 3.4, 41.77], [-8.4, 9.01, 41.56], [2.94, 3.12, 41.21], [-4.0, 9.08, 40.58], [-6.46, 7.73, 40.18], [1.22, 1.75, 39.97], [-2.53, 10.35, 39.64], [-4.17, 11.63, 39.55], [-8.09, 9.0, 39.38], [-6.18, 11.85, 39.21], [3.81, 4.57, 38.99], [-4.78, 8.13, 38.91], [-6.19, 9.81, 38.61], [1.47, 3.81, 38.4], [-3.36, 9.43, 38.02], [-7.94, 8.51, 37.34], [-5.82, 11.82, 36.96], [-5.1, 8.13, 36.75], [-6.51, 9.82, 36.43], [1.12, 1.81, 36.32], [1.85, 3.78, 36.14], [-0.9, 2.04, 36.0], [-2.48, 10.95, 35.82], [-4.12, 12.21, 35.71], [3.74, 4.63, 35.39], [-4.81, 10.21, 35.18], [-7.32, 8.88, 34.8], [2.0, 3.33, 34.12], [-0.51, 2.0, 33.74], [-4.43, 12.21, 33.53], [3.43, 4.63, 33.21], [-5.16, 8.21, 33.1], [-4.43, 10.18, 32.92], [-7.18, 8.43, 32.78], [-6.44, 10.4, 32.6], [1.19, 2.39, 32.49], [-2.54, 11.03, 32.17], [-8.78, 9.66, 31.96], [2.62, 3.7, 31.58], [-4.28, 9.73, 30.9], [-6.81, 8.38, 30.55], [0.86, 2.4, 30.31], [-2.86, 11.02, 30.03], [-4.5, 12.26, 29.88], [-8.42, 9.63, 29.73], [2.76, 3.21, 29.56], [3.46, 5.2, 29.4], [-5.13, 8.79, 29.31], [-6.55, 10.45, 28.98], [1.14, 4.48, 28.71], [-3.6, 10.01, 28.39], [-8.34, 9.18, 27.71], [3.06, 3.15, 27.36], [-5.48, 8.83, 27.19], [-6.9, 10.43, 26.68], [0.77, 2.48, 26.38], [1.5, 4.45, 26.64], [-3.57, 9.67, 26.42], [-2.8, 11.61, 26.32], [-4.46, 12.88, 26.1], [3.23, 5.17, 25.72], [-5.09, 10.84, 25.61], [-7.75, 9.4, 25.18], [-4.51, 5.05, 43.75], [-2.54, 8.27, 43.32], [-1.61, 4.67, 43.23], [-3.23, 6.24, 42.87], [-4.91, 7.61, 42.92], [-1.73, 2.58, 42.57], [0.1, 5.43, 42.28], [0.83, 7.42, 42.45], [-0.78, 8.72, 42.26], [-2.18, 10.35, 41.77], [-1.45, 6.69, 41.56], [-4.01, 5.44, 41.21], [-1.68, 2.13, 40.58], [0.49, 5.42, 40.18], [-1.1, 8.7, 39.97], [-0.21, 3.4, 39.64], [-1.85, 4.68, 39.55], [-1.14, 6.68, 39.38], [-3.86, 4.9, 39.21], [-3.14, 6.89, 38.99], [2.17, 5.81, 38.91], [0.76, 7.5, 38.61], [-5.48, 6.13, 38.4], [-1.04, 2.48, 38.02], [-0.99, 6.2, 37.34], [-3.5, 4.87, 36.96], [1.85, 5.82, 36.75], [0.44, 7.5, 36.43], [-1.2, 8.76, 36.32], [-5.1, 6.1, 36.14], [-3.21, 8.99, 36.0], [-0.16, 4.0, 35.82], [-1.8, 5.26, 35.71], [-3.21, 6.95, 35.39], [-2.49, 3.26, 35.18], [-0.37, 6.57, 34.8], [-4.95, 5.64, 34.12], [-2.83, 8.95, 33.74], [-2.11, 5.26, 33.53], [-3.52, 6.95, 33.21], [1.79, 5.89, 33.1], [-2.11, 3.23, 32.92], [-0.23, 6.12, 32.78], [0.51, 8.09, 32.6], [-1.13, 9.34, 32.49], [-0.23, 4.08, 32.17], [-1.82, 7.34, 31.96], [-4.34, 6.01, 31.58], [-1.96, 2.78, 30.9], [0.15, 6.06, 30.5], [-1.45, 9.34, 30.31], [-0.55, 4.07, 29.98], [-2.18, 5.32, 29.89], [-1.47, 7.29, 29.7], [-4.19, 5.53, 29.56], [-3.49, 7.52, 29.42], [1.86, 6.5, 29.25], [0.41, 8.14, 28.95], [-5.82, 6.79, 28.76], [-1.31, 3.13, 28.28], [-1.4, 6.88, 27.64], [-3.9, 5.57, 27.38], [1.49, 6.51, 27.1], [0.11, 8.18, 26.73], [-1.48, 9.49, 26.25], [-5.43, 6.8, 26.66], [-1.31, 2.7, 26.19], [-0.41, 4.63, 25.89], [-2.12, 6.06, 25.91], [-3.74, 7.62, 25.7], [-2.83, 4.07, 25.65], [-0.64, 7.17, 25.17]], "relaxed_positions_A": [[-2.32, 6.95, 6.65], [-0.0, 9.27, 6.65], [-4.63, 4.64, 9.91], [-2.31, 6.96, 9.9], [-2.32, 6.95, 13.2], [-4.63, 4.63, 13.2], [-4.63, 4.63, 16.47], [-2.32, 6.95, 16.47], [-2.45, 6.85, 19.78], [-0.07, 9.11, 19.75], [-0.3, 8.83, 23.03], [-2.67, 6.36, 23.05], [-6.95, 6.95, 6.65], [-4.64, 9.27, 6.65], [-4.63, 9.28, 9.91], [-6.95, 6.96, 9.9], [-2.32, 11.58, 13.2], [-4.63, 9.27, 13.2], [-4.63, 9.27, 16.47], [-2.32, 11.58, 16.47], [-2.37, 11.46, 19.78], [-4.74, 9.2, 19.79], [-5.04, 9.18, 23.08], [-2.44, 11.22, 23.03], [2.31, 2.32, 6.65], [4.63, 4.64, 6.65], [-9.26, 9.28, 9.91], [2.32, 2.32, 9.9], [2.32, 2.32, 13.2], [0.0, 0.0, 13.2], [0.0, 0.0, 16.47], [2.32, 2.32, 16.47], [2.43, 2.46, 19.72], [-9.14, 9.38, 19.6], [-8.85, 9.6, 22.71], [2.61, 2.83, 22.93], [-2.32, 2.32, 6.65], [-0.0, 4.64, 6.65], [0.01, 4.64, 9.91], [-2.31, 2.32, 9.9], [2.32, 6.95, 13.2], [0.0, 4.63, 13.2], [0.0, 4.63, 16.47], [2.32, 6.95, 16.47], [-2.17, 2.42, 19.81], [0.09, 4.78, 19.77], [0.34, 5.08, 23.05], [-1.68, 2.56, 23.32], [2.45, 2.73, 43.75], [-0.22, 1.31, 43.32], [-3.92, 11.62, 43.23], [3.73, 3.93, 42.87], [2.04, 5.29, 42.92], [-4.04, 9.52, 42.57], [-6.85, 7.74, 42.28], [-6.11, 9.73, 42.45], [1.54, 1.77, 42.26], [0.15, 3.4, 41.77], [-8.4, 9.01, 41.56], [2.95, 3.12, 41.21], [-3.99, 9.07, 40.58], [-6.46, 7.73, 40.18], [1.23, 1.75, 39.96], [-2.52, 10.35, 39.64], [-4.16, 11.63, 39.55], [-8.08, 9.0, 39.38], [-6.17, 11.85, 39.21], [3.82, 4.57, 38.99], [-4.77, 8.13, 38.91], [-6.18, 9.81, 38.61], [1.48, 3.81, 38.4], [-3.35, 9.43, 38.02], [-7.93, 8.51, 37.34], [-5.81, 11.82, 36.96], [-5.09, 8.13, 36.75], [-6.5, 9.82, 36.43], [1.13, 1.81, 36.32], [1.86, 3.78, 36.14], [-0.89, 2.03, 36.0], [-2.47, 10.95, 35.82], [-4.11, 12.21, 35.71], [3.74, 4.63, 35.39], [-4.8, 10.21, 35.18], [-7.32, 8.88, 34.8], [2.01, 3.33, 34.12], [-0.5, 2.0, 33.74], [-4.42, 12.21, 33.53], [3.44, 4.63, 33.21], [-5.16, 8.21, 33.1], [-4.42, 10.17, 32.92], [-7.17, 8.43, 32.78], [-6.44, 10.4, 32.6], [1.19, 2.39, 32.49], [-2.54, 11.03, 32.17], [-8.77, 9.65, 31.96], [2.62, 3.69, 31.58], [-4.27, 9.72, 30.9], [-6.8, 8.38, 30.55], [0.86, 2.4, 30.3], [-2.85, 11.02, 30.03], [-4.5, 12.26, 29.88], [-8.41, 9.62, 29.72], [2.77, 3.21, 29.55], [3.47, 5.2, 29.39], [-5.12, 8.8, 29.3], [-6.54, 10.44, 28.98], [1.15, 4.48, 28.7], [-3.59, 10.01, 28.39], [-8.33, 9.18, 27.71], [3.06, 3.15, 27.36], [-5.47, 8.83, 27.18], [-6.9, 10.43, 26.67], [0.77, 2.48, 26.39], [1.5, 4.45, 26.63], [-3.57, 9.67, 26.41], [-2.8, 11.61, 26.32], [-4.47, 12.88, 26.1], [3.24, 5.17, 25.72], [-5.09, 10.84, 25.6], [-7.75, 9.41, 25.18], [-4.5, 5.05, 43.75], [-2.54, 8.26, 43.32], [-1.6, 4.66, 43.23], [-3.22, 6.24, 42.87], [-4.91, 7.6, 42.92], [-1.73, 2.57, 42.57], [0.11, 5.42, 42.28], [0.84, 7.41, 42.45], [-0.77, 8.72, 42.26], [-2.17, 10.35, 41.77], [-1.44, 6.69, 41.56], [-4.0, 5.44, 41.21], [-1.68, 2.12, 40.58], [0.5, 5.41, 40.18], [-1.09, 8.7, 39.96], [-0.2, 3.4, 39.64], [-1.84, 4.68, 39.55], [-1.13, 6.68, 39.38], [-3.86, 4.9, 39.21], [-3.14, 6.89, 38.99], [2.18, 5.81, 38.91], [0.77, 7.49, 38.61], [-5.48, 6.13, 38.4], [-1.04, 2.48, 38.02], [-0.98, 6.19, 37.34], [-3.49, 4.87, 36.96], [1.86, 5.81, 36.75], [0.45, 7.5, 36.43], [-1.19, 8.76, 36.32], [-5.09, 6.09, 36.14], [-3.21, 8.98, 36.0], [-0.16, 4.0, 35.82], [-1.8, 5.26, 35.71], [-3.21, 6.95, 35.39], [-2.49, 3.26, 35.18], [-0.37, 6.56, 34.8], [-4.94, 5.64, 34.12], [-2.82, 8.95, 33.74], [-2.11, 5.26, 33.53], [-3.52, 6.95, 33.21], [1.8, 5.89, 33.1], [-2.11, 3.22, 32.92], [-0.22, 6.11, 32.78], [0.51, 8.08, 32.6], [-1.12, 9.34, 32.49], [-0.22, 4.08, 32.17], [-1.82, 7.34, 31.96], [-4.33, 6.01, 31.58], [-1.96, 2.77, 30.9], [0.16, 6.06, 30.5], [-1.44, 9.34, 30.31], [-0.55, 4.07, 29.98], [-2.18, 5.32, 29.88], [-1.46, 7.29, 29.69], [-4.18, 5.54, 29.55], [-3.48, 7.52, 29.42], [1.87, 6.5, 29.25], [0.41, 8.13, 28.95], [-5.82, 6.8, 28.75], [-1.3, 3.13, 28.28], [-1.4, 6.88, 27.64], [-3.91, 5.57, 27.39], [1.49, 6.51, 27.1], [0.11, 8.18, 26.73], [-1.48, 9.49, 26.25], [-5.43, 6.81, 26.65], [-1.31, 2.7, 26.18], [-0.41, 4.62, 25.88], [-2.12, 6.07, 25.9], [-3.73, 7.62, 25.7], [-2.83, 4.07, 25.66], [-0.64, 7.17, 25.17]], "largest_force_eV_per_A": 0.042}, "run_times": ["structure search with the learned potential PET-MAD and D3 (192 atoms): 593 s on 16 vCPUs (AMD EPYC).", "r²SCAN+rVV10 potentials and edges of a bulk crystal in our DFT code, 2 runs (2 to 12 atoms): 4 to 6 s each on 16 vCPUs (AMD EPYC).", "HSE06 band edges of a bulk crystal in our DFT code, 2 runs (2 to 12 atoms): 5 to 7 s each on 16 vCPUs (AMD EPYC).", "r²SCAN+rVV10 relaxation of a slab in our DFT code, 3 runs (48 to 192 atoms): 28 to 560 s each on 16 vCPUs (Intel Xeon).", "r²SCAN+rVV10 single point of a slab in our DFT code, 3 runs (48 to 192 atoms): 22 to 264 s each on 16 vCPUs (Intel Xeon)."]}